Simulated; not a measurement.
{"material": "P4₂/mnm MgF₂(100) on C2/m MgV₂O₆(001)", "family": "junctions of semiconductors and insulators", "design": {"substrate": "MgV2O6", "film": "MgF2", "fit": 1}, "method": "One abrupt interface between two stoichiometric slabs in vacuum, at 0 K, with the film strained to the substrate. Indices are on the axes of each space group's standard setting. Each crystal was relaxed beforehand in r²SCAN+rVV10 in VASP. The learned potential PET-MAD ranked its faces and endings, and with D3 chose the arrangement, and but for magnetic metals and some other magnets set the film's thinning and inner displacements and each slab's far face, which DFT holds as they are. r²SCAN+rVV10 in our DFT code (PAW, 480 eV, dipole correction) relaxed up to 6 Å on each side of the interface, and the same atoms of each slab alone, for up to three pairs of endings. The values are those of the pair with the highest work of separation less the cost of its two cuts, which is the potential's less what the bare slabs gain in DFT. Band edges are those of the unstrained bulk crystals in HSE06, plus any spin–orbit shift from r²SCAN in VASP, lined up by the atoms' potentials in each slab's middle, and followed to the interface along any field there.", "check_against_measurements": {"summary": "The valence offsets were compared with published measurements on 103 pairs, whatever face was measured, and the conduction offsets on 40, many of them derived from measured gaps. They were 0.91 and 0.93 eV off (root mean square). Half of the valence offsets were within 0.38 eV, but 19 missed by over 1 eV, and the worst by 3.9 eV. Sorted afterwards, those with a face that is said to be made neutral by a partly filled plane, or with a warning of a field, did no better than predicting no change, and those with a gap of over 6 eV were about 1.2 eV off. The work and the dipole are unchecked. About a fifth of the library was added after this comparison: most of its magnets, ordered alloys and semimetals, every crystal of over 24 atoms, and those with Pr, Nd or a noble gas.", "properties": {"valence offset": {"bar": "missed, with a mean error in a change of 0.92 eV, against a bar of 0.35 and 1.76 for predicting no change", "least_change_taken_as_resolved": "0.95 eV"}, "conduction offset": {"bar": "missed, with a mean error in a change of 0.70 eV, against a bar of 0.35 and 1.42 for predicting no change", "least_change_taken_as_resolved": "0.95 eV"}}}, "known_limit": "Our DFT code often warns that a k-mesh, which is shifted off Γ, lacks the crystal's symmetry. For 107 bulk crystals with that warning, the HSE06 gaps were within 0.1 eV of VASP's. Its effect on the slabs is untested.", "warnings": ["Nothing tests how far the two crystals would react in time, or whether this interface could be grown. Other faces, endings or oxygen contents can give very different values."], "substrate": {"formula": "MgV2O6", "space_group": "C2/m", "lattice_lengths_A": [9.242, 3.469, 6.634], "face": "(001)", "cells_in_the_ending": 1, "outer_planes_before_relaxing": "O, V at 0.5 Å, O at 0.9 Å, O at 2.0 Å", "on_the_relaxed_bare_face": "each element's outermost atom lies at a depth of 0.0 Å for O, 0.6 Å for V and 2.8 Å for Mg", "hse06_gap_eV": 3.98, "r2scan_rvv10_gap_without_spin_orbit_coupling_eV": 2.85, "spin_orbit_coupling_included": false, "bare_ionisation_energy_eV": 8.02, "bare_electron_affinity_eV": 4.04}, "film": {"formula": "MgF2", "space_group": "P4_2/mnm", "lattice_lengths_A": [4.586, 4.586, 3.027], "face": "(100)", "cells_in_the_ending": 1, "outer_planes_before_relaxing": "F, Mg at 0.9 Å, F at 1.8 Å, F at 2.3 Å", "on_the_relaxed_bare_face": "each element's outermost atom lies at a depth of 0.0 Å for F and 1.0 Å for Mg", "note": "The lattice lengths are the unstrained crystal's, and the bare levels the strained film's.", "hse06_gap_eV": 9.63, "r2scan_rvv10_gap_without_spin_orbit_coupling_eV": 8.14, "spin_orbit_coupling_included": false, "bare_ionisation_energy_eV": 11.92, "bare_electron_affinity_eV": 2.29}, "fit": "6 cells of MgF₂(100) on 5 of MgV₂O₆(001), with [010] along [100], in 80.1 Å² and 279 atoms; the film is strained by +0.8% and −4.5% in the plane and +1.8% along its normal", "values": {"valence_offset_eV": -2.63, "conduction_offset_eV": 3.02, "work_of_separation_J_per_m2": 0.45, "shortest_distance_across_A": 2.2, "interface_dipole_eV": 1.27, "alignment": "straddling (type I), with the lower conduction edge in MgV₂O₆ and the higher valence edge in MgV₂O₆"}, "standard_errors": {}, "definitions": {"valence_offset_eV": "The film's valence edge less the substrate's.", "conduction_offset_eV": "The film's conduction edge less the substrate's.", "work_of_separation_J_per_m2": "The energy to part the interface into two relaxed slabs, with the film still strained.", "shortest_distance_across_A": "The shortest distance between an atom of the substrate and one of the film.", "interface_dipole_eV": "How far joining raises the film's levels against the substrate's, from where a common vacuum level puts them."}, "search": ["the learned potential PET-MAD, with D3's dispersion, relaxed 32 placings, and has a work of separation of 0.42 J/m² for this one", "MgV₂O₆ ends, before relaxing and in one cell of its face, in O, V at 0.5 Å, O at 0.9 Å, O at 2.0 Å", "MgF₂ ends, before relaxing and in one cell of its face, in F, Mg at 0.9 Å, F at 1.8 Å, F at 2.3 Å"], "other_endings": [], "bonding": "shortest distance across 2.20 Å (Mg–O, the film's atom first); contacts within 1.17 times their covalent radii and 0.7 Å of both atoms' shortest: Mg–O 2.5 per nm² at 2.20 Å, F–V 2.5 per nm² at 2.36–2.37 Å", "structure": {"cell_A": [[0.0, 9.242, 0.0], [-8.672, 4.621, 0.0], [0.0, 0.0, 50.4]], "symbols": "O V O O Mg O O V O O V O O Mg O O V O O V O O Mg O O V O O V O O Mg O O V O O V O O Mg O O V O O V O O Mg O O V O O V O O Mg O O V O O V O O Mg O O V O O V O O Mg O O V O O V O O Mg O O V O O V O O Mg O O V O O V O O Mg O O V O O V O O Mg O O V O O V O O Mg O O V O O V O O Mg O O V O F Mg F F Mg F F Mg F F Mg F F Mg F F Mg F F Mg F F Mg F F Mg F F Mg F F Mg F F Mg F F Mg F F Mg F F Mg F F Mg F F Mg F F Mg F F Mg F F Mg F F Mg F F Mg F F Mg F F Mg F F Mg F F Mg F F Mg F F Mg F F Mg F F Mg F F Mg F F Mg F F Mg F F Mg F F Mg F F Mg F F Mg F F Mg F F Mg F F Mg F F Mg F F Mg F F Mg F F Mg F F Mg F F Mg F F Mg F F Mg F", "substrate_atoms": 135, "positions_from_the_learned_potential_A": [[-5.2, 10.29, 6.51], [-3.47, 10.53, 7.16], [-3.46, 2.84, 7.64], [-3.47, 9.61, 8.56], [-3.47, 3.94, 9.32], [-5.2, 2.8, 10.03], [-5.2, 9.6, 11.07], [-5.2, 11.22, 11.47], [-3.47, 2.22, 12.02], [-5.2, 3.66, 12.77], [-3.47, 3.93, 13.3], [-5.2, 10.18, 13.7], [-3.47, 3.1, 14.76], [-5.2, 11.2, 15.43], [-3.47, 10.07, 16.1], [-5.2, 2.99, 17.17], [-5.2, 4.62, 17.56], [-5.2, 9.5, 18.1], [-3.47, 10.94, 18.84], [-5.2, 11.2, 19.38], [-5.2, 3.57, 19.81], [-5.19, 10.36, 20.82], [-6.94, 9.22, 21.47], [-3.49, 3.65, 22.44], [-3.45, 10.45, 23.2], [-3.49, 2.7, 23.81], [-5.29, 12.0, 24.46], [-3.47, 5.67, 6.51], [-1.73, 5.91, 7.16], [-1.73, 7.46, 7.64], [-1.73, 4.99, 8.56], [-1.74, 8.56, 9.32], [-3.47, 7.42, 10.03], [-3.47, 4.98, 11.07], [-3.47, 6.6, 11.47], [-1.73, 6.85, 12.02], [-3.47, 8.28, 12.77], [-1.73, 8.55, 13.3], [-3.47, 5.56, 13.7], [-1.73, 7.72, 14.76], [-3.47, 6.58, 15.43], [-1.73, 5.45, 16.1], [-3.47, 7.61, 17.17], [-3.47, 9.24, 17.56], [-3.47, 4.88, 18.1], [-1.73, 6.32, 18.84], [-3.47, 6.57, 19.39], [-3.46, 8.18, 19.83], [-3.47, 5.73, 20.83], [-5.25, 4.6, 21.55], [-1.71, 8.27, 22.44], [-1.75, 5.82, 23.19], [-1.72, 7.32, 23.81], [-3.51, 7.49, 24.47], [-1.73, 1.05, 6.51], [-8.67, 5.91, 7.16], [-8.67, 7.46, 7.64], [-8.67, 4.99, 8.56], [-0.0, 3.94, 9.32], [-1.73, 2.8, 10.03], [-1.73, 9.6, 11.07], [-1.73, 1.97, 11.47], [-8.67, 6.85, 12.02], [-1.73, 3.66, 12.77], [-8.67, 8.55, 13.3], [-1.73, 0.94, 13.7], [-8.67, 7.72, 14.76], [-1.73, 1.96, 15.43], [-8.67, 5.45, 16.1], [-1.73, 2.99, 17.17], [-1.73, 4.62, 17.56], [-1.73, 9.5, 18.1], [-0.0, 1.7, 18.84], [-1.74, 1.95, 19.39], [-1.75, 3.56, 19.83], [-1.73, 1.11, 20.83], [-3.45, 9.27, 21.55], [-0.05, 3.58, 22.31], [-8.63, 5.75, 23.18], [-0.0, 2.66, 23.7], [-1.69, 2.87, 24.46], [-8.67, 10.29, 6.51], [-6.93, 10.53, 7.16], [-6.93, 12.08, 7.64], [-6.93, 9.61, 8.56], [-6.94, 3.94, 9.32], [-8.67, 12.05, 10.03], [-8.67, 9.6, 11.07], [-8.67, 11.22, 11.47], [-6.94, 11.47, 12.02], [-0.0, 8.28, 12.77], [-6.94, 3.93, 13.3], [-0.0, 5.56, 13.7], [-6.94, 12.34, 14.76], [-8.67, 11.2, 15.43], [-6.94, 10.07, 16.1], [-8.67, 12.23, 17.17], [-8.67, 13.86, 17.56], [-8.67, 9.5, 18.1], [-6.94, 10.94, 18.84], [-0.0, 6.58, 19.38], [-0.0, 8.19, 19.81], [-0.01, 5.74, 20.82], [-1.75, 4.65, 21.55], [-6.94, 12.8, 22.35], [-6.94, 10.3, 23.1], [-6.94, 11.8, 23.7], [-8.59, 12.0, 24.46], [-6.94, 5.67, 6.51], [-5.2, 5.91, 7.16], [-5.2, 7.46, 7.64], [-5.2, 4.99, 8.56], [-5.21, 8.56, 9.32], [-6.94, 7.42, 10.03], [-6.94, 4.98, 11.07], [-6.94, 6.6, 11.47], [-5.2, 6.85, 12.02], [-6.94, 8.28, 12.77], [-5.2, 8.55, 13.3], [-6.94, 5.56, 13.7], [-5.2, 7.72, 14.76], [-6.94, 6.58, 15.43], [-5.2, 5.45, 16.1], [-6.94, 7.61, 17.17], [-6.94, 9.24, 17.56], [-6.94, 4.88, 18.1], [-5.2, 6.32, 18.84], [-6.94, 6.56, 19.38], [-6.94, 8.19, 19.78], [-6.94, 5.74, 20.82], [-8.64, 13.84, 21.55], [-5.15, 8.21, 22.32], [-5.24, 5.75, 23.18], [-5.2, 7.28, 23.7], [-6.93, 7.56, 24.38], [-8.39, 11.77, 43.89], [-6.94, 11.16, 42.86], [-8.39, 10.07, 42.02], [-6.94, 12.44, 41.39], [-8.39, 13.42, 40.51], [-6.94, 9.76, 39.61], [-8.39, 12.06, 39.08], [-6.94, 11.12, 38.16], [-8.39, 10.19, 37.23], [-6.94, 12.5, 36.76], [-8.39, 13.43, 35.83], [-6.94, 9.73, 34.9], [-8.39, 12.04, 34.42], [-6.94, 11.12, 33.49], [-8.39, 10.19, 32.57], [-6.94, 12.5, 32.09], [-8.39, 13.43, 31.16], [-6.94, 9.8, 30.32], [-8.42, 12.11, 29.73], [-6.94, 11.18, 28.88], [-8.39, 10.14, 28.13], [-6.94, 12.35, 27.29], [-8.45, 13.24, 26.25], [-6.94, 9.98, 25.81], [-8.39, 7.15, 43.89], [-6.94, 6.54, 42.86], [-8.39, 5.45, 42.02], [-6.94, 7.82, 41.39], [-8.39, 8.8, 40.51], [-6.94, 5.14, 39.61], [-8.39, 7.44, 39.08], [-6.94, 6.49, 38.16], [-8.39, 5.57, 37.23], [-6.94, 7.88, 36.76], [-8.39, 8.81, 35.83], [-6.94, 5.11, 34.9], [-8.39, 7.42, 34.42], [-6.94, 6.49, 33.49], [-8.39, 5.57, 32.57], [-6.94, 7.88, 32.09], [-8.39, 8.81, 31.16], [-6.94, 5.1, 30.2], [-8.34, 7.41, 29.69], [-6.94, 6.4, 28.68], [-8.41, 5.45, 27.78], [-6.94, 7.82, 27.28], [-8.33, 9.02, 26.61], [-6.94, 4.78, 25.38], [-5.5, 7.15, 43.89], [-4.05, 6.54, 42.86], [-5.5, 5.45, 42.02], [-4.05, 7.82, 41.39], [-5.5, 8.8, 40.51], [-4.05, 5.14, 39.61], [-5.5, 7.44, 39.08], [-4.05, 6.49, 38.16], [-5.5, 5.57, 37.23], [-4.05, 7.88, 36.76], [-5.5, 8.81, 35.83], [-4.05, 5.11, 34.9], [-5.5, 7.42, 34.42], [-4.05, 6.49, 33.49], [-5.5, 5.57, 32.57], [-4.05, 7.88, 32.09], [-5.5, 8.81, 31.16], [-4.06, 5.13, 30.25], [-5.54, 7.41, 29.69], [-4.1, 6.45, 28.79], [-5.47, 5.45, 27.78], [-4.17, 7.77, 27.31], [-5.55, 9.01, 26.6], [-3.79, 4.52, 25.25], [-5.5, 11.77, 43.89], [-4.05, 11.16, 42.86], [-5.5, 10.07, 42.02], [-4.05, 3.2, 41.39], [-5.5, 4.18, 40.51], [-4.05, 9.76, 39.61], [-5.5, 12.06, 39.08], [-4.05, 11.12, 38.16], [-5.5, 10.19, 37.23], [-4.05, 3.26, 36.76], [-5.5, 4.18, 35.83], [-4.05, 9.73, 34.9], [-5.5, 12.04, 34.42], [-4.05, 11.12, 33.49], [-5.5, 10.19, 32.57], [-4.05, 3.26, 32.09], [-5.5, 4.18, 31.16], [-4.04, 9.78, 30.29], [-5.46, 12.11, 29.74], [-4.01, 11.13, 28.85], [-5.5, 10.14, 28.13], [-3.97, 3.14, 27.33], [-5.43, 3.99, 26.25], [-4.12, 9.87, 25.78], [-2.6, 7.15, 43.89], [-1.16, 6.54, 42.86], [-2.61, 5.45, 42.02], [-1.16, 7.82, 41.39], [-2.6, 8.8, 40.51], [-1.16, 5.14, 39.61], [-2.61, 7.44, 39.08], [-1.16, 6.49, 38.16], [-2.61, 5.57, 37.23], [-1.16, 7.88, 36.76], [-2.61, 8.81, 35.83], [-1.16, 5.11, 34.9], [-2.61, 7.42, 34.42], [-1.16, 6.49, 33.49], [-2.61, 5.57, 32.57], [-1.16, 7.88, 32.09], [-2.61, 8.81, 31.16], [-1.17, 5.16, 30.29], [-2.67, 7.46, 29.71], [-1.2, 6.51, 28.85], [-2.63, 5.49, 27.96], [-1.24, 7.76, 27.33], [-2.75, 8.8, 26.51], [-1.1, 5.25, 25.78], [-2.6, 2.53, 43.89], [-1.16, 1.92, 42.86], [-2.61, 10.07, 42.02], [-1.16, 3.2, 41.39], [-2.6, 4.18, 40.51], [-1.16, 9.76, 39.61], [-2.61, 2.82, 39.08], [-1.16, 1.87, 38.16], [-2.61, 10.19, 37.23], [-1.16, 3.26, 36.76], [-2.61, 4.18, 35.83], [-1.16, 9.73, 34.9], [-2.61, 2.8, 34.42], [-1.16, 1.87, 33.49], [-2.61, 10.19, 32.57], [-1.16, 3.26, 32.09], [-2.61, 4.18, 31.16], [-1.15, 9.75, 30.25], [-2.54, 2.83, 29.71], [-1.11, 1.82, 28.79], [-2.58, 10.11, 27.96], [-1.04, 3.15, 27.32], [-2.46, 4.18, 26.52], [-1.41, 9.15, 25.25]], "relaxed_positions_A": [[-5.2, 10.29, 6.51], [-3.47, 10.53, 7.16], [-3.46, 2.84, 7.64], [-3.47, 9.61, 8.56], [-3.47, 3.94, 9.32], [-5.2, 2.8, 10.03], [-5.2, 9.6, 11.07], [-5.2, 11.22, 11.47], [-3.47, 2.22, 12.02], [-5.2, 3.66, 12.77], [-3.47, 3.93, 13.3], [-5.2, 10.18, 13.7], [-3.47, 3.1, 14.76], [-5.2, 11.2, 15.43], [-3.47, 10.07, 16.1], [-5.2, 2.99, 17.17], [-5.2, 4.62, 17.56], [-5.2, 9.5, 18.1], [-3.47, 10.94, 18.84], [-5.2, 11.2, 19.39], [-5.2, 3.57, 19.8], [-5.19, 10.36, 20.82], [-6.94, 9.2, 21.48], [-3.49, 3.63, 22.43], [-3.45, 10.43, 23.19], [-3.49, 2.69, 23.8], [-5.29, 12.01, 24.44], [-3.47, 5.67, 6.51], [-1.73, 5.91, 7.16], [-1.73, 7.46, 7.64], [-1.73, 4.99, 8.56], [-1.74, 8.56, 9.32], [-3.47, 7.42, 10.03], [-3.47, 4.98, 11.07], [-3.47, 6.6, 11.47], [-1.73, 6.85, 12.02], [-3.47, 8.28, 12.77], [-1.73, 8.55, 13.3], [-3.47, 5.56, 13.7], [-1.73, 7.72, 14.76], [-3.47, 6.58, 15.43], [-1.73, 5.45, 16.1], [-3.47, 7.61, 17.17], [-3.47, 9.24, 17.56], [-3.47, 4.88, 18.1], [-1.73, 6.32, 18.84], [-3.47, 6.57, 19.4], [-3.46, 8.19, 19.82], [-3.47, 5.73, 20.83], [-5.24, 4.58, 21.55], [-1.71, 8.25, 22.43], [-1.75, 5.81, 23.19], [-1.72, 7.31, 23.8], [-3.51, 7.49, 24.44], [-1.73, 1.05, 6.51], [-8.67, 5.91, 7.16], [-8.67, 7.46, 7.64], [-8.67, 4.99, 8.56], [-0.0, 3.94, 9.32], [-1.73, 2.8, 10.03], [-1.73, 9.6, 11.07], [-1.73, 1.97, 11.47], [-8.67, 6.85, 12.02], [-1.73, 3.66, 12.77], [-8.67, 8.55, 13.3], [-1.73, 0.94, 13.7], [-8.67, 7.72, 14.76], [-1.73, 1.96, 15.43], [-8.67, 5.45, 16.1], [-1.73, 2.99, 17.17], [-1.73, 4.62, 17.56], [-1.73, 9.5, 18.1], [0.0, 1.7, 18.84], [-1.73, 1.95, 19.4], [-1.75, 3.57, 19.82], [-1.73, 1.11, 20.83], [-3.45, 9.25, 21.55], [-0.04, 3.56, 22.29], [-8.64, 5.73, 23.18], [-0.0, 2.64, 23.68], [-1.69, 2.87, 24.44], [-8.67, 10.29, 6.51], [-6.93, 10.53, 7.16], [-6.93, 12.08, 7.64], [-6.93, 9.61, 8.56], [-6.94, 3.94, 9.32], [-8.67, 12.05, 10.03], [-8.67, 9.6, 11.07], [-8.67, 11.22, 11.47], [-6.94, 11.47, 12.02], [0.0, 8.28, 12.77], [-6.94, 3.93, 13.3], [0.0, 5.56, 13.7], [-6.94, 12.34, 14.76], [-8.67, 11.2, 15.43], [-6.94, 10.07, 16.1], [-8.67, 12.23, 17.17], [-8.67, 13.86, 17.56], [-8.67, 9.5, 18.1], [-6.94, 10.94, 18.84], [-0.0, 6.58, 19.38], [-0.0, 8.19, 19.8], [-0.01, 5.74, 20.82], [-1.75, 4.63, 21.55], [-6.94, 12.78, 22.33], [-6.94, 10.28, 23.1], [-6.94, 11.78, 23.7], [-8.59, 12.01, 24.44], [-6.94, 5.67, 6.51], [-5.2, 5.91, 7.16], [-5.2, 7.46, 7.64], [-5.2, 4.99, 8.56], [-5.21, 8.56, 9.32], [-6.94, 7.42, 10.03], [-6.94, 4.98, 11.07], [-6.94, 6.6, 11.47], [-5.2, 6.85, 12.02], [-6.94, 8.28, 12.77], [-5.2, 8.55, 13.3], [-6.94, 5.56, 13.7], [-5.2, 7.72, 14.76], [-6.94, 6.58, 15.43], [-5.2, 5.45, 16.1], [-6.94, 7.61, 17.17], [-6.94, 9.24, 17.56], [-6.94, 4.88, 18.1], [-5.2, 6.32, 18.84], [-6.94, 6.57, 19.38], [-6.94, 8.19, 19.77], [-6.94, 5.74, 20.82], [-8.63, 13.82, 21.55], [-5.16, 8.18, 22.3], [-5.24, 5.73, 23.18], [-5.2, 7.26, 23.69], [-6.94, 7.55, 24.36], [-8.39, 11.79, 43.9], [-6.94, 11.18, 42.88], [-8.39, 10.08, 42.03], [-6.94, 12.46, 41.41], [-8.39, 13.44, 40.52], [-6.94, 9.77, 39.62], [-8.39, 12.07, 39.09], [-6.94, 11.13, 38.17], [-8.39, 10.21, 37.24], [-6.94, 12.52, 36.77], [-8.39, 13.44, 35.84], [-6.94, 9.75, 34.91], [-8.39, 12.06, 34.44], [-6.94, 11.13, 33.51], [-8.39, 10.21, 32.58], [-6.94, 12.52, 32.1], [-8.39, 13.44, 31.17], [-6.94, 9.81, 30.32], [-8.42, 12.12, 29.75], [-6.94, 11.2, 28.89], [-8.39, 10.17, 28.13], [-6.94, 12.37, 27.29], [-8.45, 13.25, 26.26], [-6.94, 10.01, 25.8], [-8.39, 7.17, 43.9], [-6.94, 6.56, 42.88], [-8.39, 5.46, 42.03], [-6.94, 7.84, 41.41], [-8.39, 8.81, 40.52], [-6.94, 5.15, 39.62], [-8.39, 7.45, 39.09], [-6.94, 6.51, 38.17], [-8.39, 5.59, 37.24], [-6.94, 7.9, 36.77], [-8.39, 8.82, 35.84], [-6.94, 5.12, 34.91], [-8.39, 7.43, 34.44], [-6.94, 6.51, 33.51], [-8.39, 5.59, 32.58], [-6.94, 7.9, 32.1], [-8.39, 8.82, 31.17], [-6.94, 5.11, 30.2], [-8.34, 7.42, 29.68], [-6.94, 6.42, 28.68], [-8.41, 5.47, 27.76], [-6.94, 7.85, 27.28], [-8.34, 9.05, 26.61], [-6.94, 4.76, 25.37], [-5.5, 7.17, 43.9], [-4.05, 6.56, 42.88], [-5.5, 5.46, 42.03], [-4.05, 7.84, 41.41], [-5.5, 8.81, 40.52], [-4.05, 5.15, 39.62], [-5.5, 7.45, 39.09], [-4.05, 6.51, 38.17], [-5.5, 5.59, 37.24], [-4.05, 7.9, 36.77], [-5.5, 8.82, 35.84], [-4.05, 5.12, 34.91], [-5.5, 7.43, 34.44], [-4.05, 6.51, 33.51], [-5.5, 5.59, 32.58], [-4.05, 7.9, 32.1], [-5.5, 8.82, 31.17], [-4.06, 5.14, 30.25], [-5.54, 7.42, 29.68], [-4.1, 6.46, 28.79], [-5.47, 5.47, 27.76], [-4.17, 7.79, 27.31], [-5.55, 9.04, 26.61], [-3.79, 4.52, 25.25], [-5.5, 11.79, 43.9], [-4.05, 11.18, 42.88], [-5.5, 10.08, 42.03], [-4.05, 3.21, 41.41], [-5.5, 4.19, 40.52], [-4.05, 9.77, 39.62], [-5.5, 12.07, 39.09], [-4.05, 11.13, 38.17], [-5.5, 10.21, 37.24], [-4.05, 3.28, 36.77], [-5.5, 4.2, 35.84], [-4.05, 9.75, 34.91], [-5.5, 12.06, 34.44], [-4.05, 11.13, 33.51], [-5.5, 10.21, 32.58], [-4.05, 3.28, 32.1], [-5.5, 4.2, 31.17], [-4.04, 9.79, 30.29], [-5.46, 12.12, 29.75], [-4.01, 11.15, 28.86], [-5.5, 10.16, 28.13], [-3.98, 3.16, 27.34], [-5.43, 4.01, 26.26], [-4.11, 9.89, 25.78], [-2.6, 7.17, 43.9], [-1.16, 6.56, 42.88], [-2.61, 5.46, 42.03], [-1.16, 7.84, 41.41], [-2.6, 8.81, 40.52], [-1.16, 5.15, 39.62], [-2.61, 7.45, 39.09], [-1.16, 6.51, 38.17], [-2.61, 5.59, 37.24], [-1.16, 7.9, 36.77], [-2.61, 8.82, 35.84], [-1.16, 5.12, 34.91], [-2.6, 7.43, 34.44], [-1.16, 6.51, 33.51], [-2.61, 5.59, 32.58], [-1.16, 7.9, 32.1], [-2.61, 8.82, 31.17], [-1.17, 5.17, 30.29], [-2.67, 7.47, 29.71], [-1.2, 6.53, 28.86], [-2.63, 5.51, 27.96], [-1.23, 7.78, 27.34], [-2.74, 8.82, 26.52], [-1.11, 5.28, 25.78], [-2.6, 2.55, 43.9], [-1.16, 1.93, 42.88], [-2.61, 10.08, 42.03], [-1.16, 3.21, 41.41], [-2.6, 4.19, 40.52], [-1.16, 9.77, 39.62], [-2.61, 2.83, 39.09], [-1.16, 1.89, 38.17], [-2.61, 10.21, 37.24], [-1.16, 3.28, 36.77], [-2.61, 4.2, 35.84], [-1.16, 9.75, 34.91], [-2.6, 2.81, 34.44], [-1.16, 1.89, 33.51], [-2.61, 10.21, 32.58], [-1.16, 3.28, 32.1], [-2.61, 4.2, 31.17], [-1.15, 9.76, 30.25], [-2.54, 2.85, 29.71], [-1.11, 1.84, 28.79], [-2.58, 10.13, 27.96], [-1.04, 3.17, 27.31], [-2.47, 4.2, 26.53], [-1.41, 9.15, 25.25]], "largest_force_eV_per_A": 0.017}, "run_times": ["structure search with the learned potential PET-MAD and D3 (279 atoms): 583 s on 16 vCPUs (AMD EPYC).", "r²SCAN+rVV10 potentials and edges of a bulk crystal in our DFT code, 2 runs (6 to 9 atoms): 3 to 6 s each on 16 vCPUs (AMD EPYC).", "HSE06 band edges of a bulk crystal in our DFT code, 2 runs (6 to 9 atoms): 5 to 11 s each on 16 vCPUs (Intel Xeon).", "r²SCAN+rVV10 relaxation of a slab in our DFT code, 3 runs (135 to 279 atoms): 93 to 507 s each on 16 vCPUs (Intel Xeon).", "r²SCAN+rVV10 single point of a slab in our DFT code (279 atoms): 453 s on 60 vCPUs (Intel Xeon).", "r²SCAN+rVV10 single point of a slab in our DFT code, 2 runs (135 to 144 atoms): 157 to 201 s each on 16 vCPUs (Intel Xeon)."]}